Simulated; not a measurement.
{"property": "binding of a point defect to a dislocation", "host": "Nb", "host_structure": "bcc", "dislocation": "1/2⟨111⟩ screw dislocation", "burgers_vector": "1/2⟨111⟩, 2.83 Å long", "line": "⟨111⟩", "defect": "Cu in place of Nb", "series": ["Substitutes for Nb, and its vacancy, at the 1/2⟨111⟩ screw dislocation in Nb, by defect", "Cu in place of Nb at the dislocations of Nb, by dislocation", "Substitutional Cu at the 1/2⟨111⟩ screw dislocation in bcc elements, by host"], "definition": "The defect's energy in the perfect crystal less that at its best place found at the core, each over the same cell without it, so that a positive value means attraction. The defect is defined by the atoms added and removed, and may take any shape.", "cell": "A periodic cell of 405 atoms, 8.5 Å long along the line, has two straight dislocations of opposite sign. Each lies 20 Å from the nearest other, and the cell was strained to cancel its mean normal stresses across the line, which leaves shear stresses of up to 0.1 GPa. One dislocation takes the defect.", "method": "Plane-wave PAW DFT in our DFT code, at 0 K, with no vibrations or spin–orbit coupling. Every run has a cutoff of 330 eV (the middle of its fade, and below the program's default for many elements) and Gaussian smearing of 0.25 eV. PBEsol relaxed the structures, at its own lattice. The values in r²SCAN and RPBE are single points on those, scaled to each one's own volume. Each supercell's energy follows our DFT code's search for lower electronic states, magnetic ones included. The reference is a perfect supercell of 216 atoms with the same length along the line. Forces are under 0.02 eV/Å, with the atoms over 11 Å across the line from the defect held, on a 1×1×2 k-mesh that is shifted by a quarter step. Half-shifted meshes of 2×2×7 and 3×3×7 in the two cells, run from the same moments with no new search, change PBEsol's binding by +0.06 eV, which is added to each method's value. They also decide between places within 0.08 eV.", "search": "At the core the learned potential PET-MAD made 31 relaxations, from unlike sites and from random leaps. DFT relaxed 5 structures: the lowest of those and some sites picked for their strain or bonding. The perfect crystal was searched likewise, with 1 in DFT.", "known_errors": "This kind of calculation narrowly missed its check against measurements. r²SCAN gave 9 of 13 bindings within a factor of 1.5 (median error 18%), while H in Al, N in Fe, O in Ta and Ag in Al were 36 to 70% too weak. Differences between like cases had 13 of 16 signs right, but a median error of 53%, where 50% was allowed. That covers only the hosts Al, Fe, Ni, Cu, Ag, Ta and W. In a test with embedded-atom potentials, this cell bound a vacancy 1% more strongly in W and 7% more strongly in Fe than a cell over twice as wide. In 5 DFT repeats, a line at least half as long again changed the binding by 0.015 eV (3%) on average. In 11 random cases, a search twice as wide and from another seed changed none by over 0.03 eV (3%). On nine bindings in Al, Cu, Mo and W, eight of them in smaller cells, r²SCAN in VASP differed by 0.012 eV (2%) on average, and by at most 0.035 eV (9%). On 27 in Al, Nb and Ta it differed by 0.029 eV (4%) on average, and most for Fe, whose moments differed too: by 0.12 eV (14%) in Ta, and by 0.23 eV in Nb, where our DFT code found no binding. In 58 tests of r²SCAN, PBEsol and RPBE on small cells, these settings gave forces within 0.5% of those at 600 eV with the default cores.", "binding_energy_eV": {"PBEsol": 0.09, "r²SCAN": 0.11, "RPBE": 0.11}, "agreement": "All find attraction. They span 0.02 eV, or 19% of their mean size.", "by_place": {"about": "PBEsol's binding at each unlike place that it relaxed, on the relaxations' mesh, plus the finer meshes' change of the best place's binding. So the other rows can be 0.1 eV off.", "columns": ["x from the core's middle (Å)", "y", "the clean site's volume (% over the crystal's)", "nearest atoms", "binding (eV)"], "rows": [[-2.7, 1.8, 0.8, "12 Nb at 2.67–3.21 Å", 0.09], [0.2, 1.8, 2.7, "10 Nb at 2.69–3.09 Å", 0.04], [9.7, -9.7, 0.1, "14 Nb at 2.79–3.28 Å", 0.04, "between the dislocations"], [-1.3, -0.6, 2.8, "11 Nb at 2.70–3.36 Å", 0.03], [1.5, 8.8, -0.6, "14 Nb at 2.74–3.34 Å", -0.01]]}, "structures_in_PBEsol": {"about": "Of the main states. Atoms are given in Å from the guest, with z along the line, and at the core y normal to {110}. The crystal's nearest neighbours are 2.83 Å apart. A Löwdin charge depends on its basis, and suits only a comparison of the two places.", "clean_core": {"atoms_unlike_the_crystal's_by_common_neighbour_analysis_in_2.83_ang_of_line": {"other": 3}}, "at_the_core": {"ang_from_the_core's_middle": 3.2, "clean_site's_Voronoi_volume_percent_over_the_crystal's": 0.8, "nearest_atoms": "12 Nb at 2.67–3.21 Å", "ang_off_its_site": 0.16, "host_atoms_that_moved_over_0.3_bonds": 0, "Lowdin_charge_e": 0.62, "moment_added_to_the_cell_muB": 0.0, "atoms": ["Cu 0.00 0.00 0.00", "Nb -2.54 -0.07 -0.83", "Nb -1.15 2.27 0.83", "Nb 0.16 -0.13 2.75", "Nb 0.19 -0.09 -2.76", "Nb 2.76 -0.10 0.34", "Nb 1.44 -2.37 -0.32", "Nb 1.49 2.19 -1.30", "Nb -1.19 -2.37 1.30", "Nb -1.20 -2.35 -1.52", "Nb 1.47 2.20 1.53", "Nb -2.50 -0.07 2.00", "Nb -1.13 2.25 -2.00", "Nb 2.94 -0.10 -2.51", "Nb 1.53 -2.53 2.54"]}, "in_the_perfect_crystal": {"nearest_atoms": "14 Nb at 2.80–3.25 Å", "ang_off_its_site": 0.0, "host_atoms_that_moved_over_0.3_bonds": 0, "Lowdin_charge_e": 0.63, "moment_added_to_the_cell_muB": 0.0, "atoms": ["Cu 0.00 0.00 0.00", "Nb 0.00 0.00 -2.80", "Nb 0.00 0.00 2.80", "Nb -1.33 -2.29 0.94", "Nb -2.65 0.00 -0.94", "Nb 2.65 0.00 0.94", "Nb 1.32 -2.30 -0.94", "Nb 1.33 2.29 -0.94", "Nb -1.32 2.30 0.94", "Nb -1.32 -2.29 -1.87", "Nb 1.32 2.29 1.87", "Nb -2.64 0.00 1.88", "Nb 2.64 0.00 -1.88", "Nb 1.32 -2.29 1.88", "Nb -1.32 2.29 -1.88"]}}, "run_times": ["PBEsol relaxation of the host alone in the dipole's cell, with a search for lower electronic states, in our DFT code (405 atoms): 86 s on one H200.", "a search of a defect's sites and shapes, with the learned potential PET-MAD, 2 runs (216 to 405 atoms): 62 to 110 s each on 16 vCPUs (AMD EPYC).", "PBEsol relaxation of the defect in the dipole's cell, with a search for lower electronic states, in our DFT code, 5 runs (405 atoms): 80 to 84 s each on one H100.", "PBEsol single point of the host alone in the dipole's cell, on a finer mesh, in our DFT code (405 atoms): 27 s on one H200.", "PBEsol single point of the defect in the dipole's cell, on a finer mesh, in our DFT code, 3 runs (405 atoms): 31 to 33 s each on one H100.", "r²SCAN single point of the defect in the dipole's cell, with a search for lower electronic states, in our DFT code (405 atoms): 124 s on one H100.", "r²SCAN single point of the host alone in the dipole's cell, with a search for lower electronic states, in our DFT code (405 atoms): 124 s on one H100.", "RPBE single point of the defect in the dipole's cell, with a search for lower electronic states, in our DFT code (405 atoms): 73 s on one H100.", "RPBE single point of the host alone in the dipole's cell, with a search for lower electronic states, in our DFT code (405 atoms): 76 s on one H200.", "PBEsol relaxation of the host alone in the perfect supercell, with a search for lower electronic states, in our DFT code (216 atoms): 707 s on 16 vCPUs (AMD EPYC).", "PBEsol relaxation of the defect in the perfect supercell, with a search for lower electronic states, in our DFT code (216 atoms): 31 s on one H100.", "PBEsol single point of the host alone in the perfect supercell, on a finer mesh, in our DFT code (216 atoms): 22 s on one H200.", "PBEsol single point of the defect in the perfect supercell, on a finer mesh, in our DFT code (216 atoms): 22 s on one H100.", "r²SCAN single point of the defect in the perfect supercell, with a search for lower electronic states, in our DFT code (216 atoms): 43 s on one H100.", "r²SCAN single point of the host alone in the perfect supercell, with a search for lower electronic states, in our DFT code (216 atoms): 1,597 s on 16 vCPUs (AMD EPYC).", "RPBE single point of the defect in the perfect supercell, with a search for lower electronic states, in our DFT code (216 atoms): 26 s on one H100.", "RPBE single point of the host alone in the perfect supercell, with a search for lower electronic states, in our DFT code (216 atoms): 891 s on 16 vCPUs (AMD EPYC)."]}